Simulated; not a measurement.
{"reaction": "Pt(CH2CHCH2)2 + Si2H6 → Pt(CH2CHCH2)(SiH3) + SiH3CH2CHCH2", "what": "Silylation in the gas: CH2CHCH2 on Pt changes places with SiH3 on the Si of Si2H6.", "abbreviations": {"CH2CHCH2": "allyl"}, "about": "One reaction of two uncharged molecules in the gas. The first is a precursor for atomic layer or chemical vapour deposition, a fragment of one or the product of its earlier exchanges, and the other a co-reactant, etchant, by-product or radical that it may meet. Such reactions run where doses overlap, and are only analogues of those on a surface. The reaction was listed by rule, so the same pair may react faster in another way, and its molecules may never have been made. Each is taken as a monomer, though some, such as BH3 and many of Al's, dimerise. Formulas show which atoms are joined, and no multiple bonds.", "method": {"program": "PySCF 2.15.1, in Gaussian basis sets with density fitting. Elements beyond Kr have scalar-relativistic core potentials, and lighter ones no relativity.", "search": "The learned potential OrbMol-v2 searched each molecule's shapes, conformers and spins. It sought the path from random guesses with the bonds half made, and by drawing the free molecules together, and followed each saddle down on both sides. Isomers of one complex are taken to interconvert freely.", "structures": "The lowest few forms of each molecule and the lowest path's saddles were relaxed in ωB97X-D3(BJ), in def2-TZVP with def2-SVP on C and H. So were that path's intermediates, and the reactants' complex and the deepest one where the potential binds them by over 34 kJ/mol, in one whole spin. That functional also gave the harmonic vibrations (by finite differences), the dipoles, the Mayer bond orders and the Hirshfeld charges, whose free atoms are spherical, spin-restricted Hartree–Fock ones.", "energies": "Single points on those structures in def2-TZVPD, with no counterpoise correction. ωB97M-V is the main method, and each molecule has the spin that is lowest in it. Open shells are unrestricted, and so is a singlet saddle, pair's complex or molecule with a partly filled d shell, where ωB97X-D3(BJ) finds that lower. Those states were tested for stability only in that functional, from which the others start. The d⁰ molecules of Cr, Ru and Os were tested too, unless a doubt says otherwise, but are taken as open shells only where all four functionals prefer that by 8 kJ/mol or more, since exact exchange favours it. Other singlet molecules are restricted and untested. r²SCAN has no exact exchange, and usually puts barriers too low. Spin–orbit coupling is left out, but for the levels of free O, OH and halogen atoms, which are from separate first-order PBE0 runs in our DFT code.", "CCSD(T)": "On restricted Hartree–Fock orbitals with a frozen core, in def2-TZVPP, plus MP2's change on going to def2-QZVPP. It isn't extrapolated to a complete basis. Transition metals' outer s and p shells, and the d shells of Ga to Br and In to I, are correlated in these valence bases with no counterpoise correction, which overbinds their saddles and complexes (by up to 26 kJ/mol, or 39%, in a few tests in MP2).", "thermal_terms": "Ideal gases at 1 bar, of rigid rotors with unscaled harmonic vibrations, each in one conformer. The entropy of modes under about 100 cm⁻¹ is damped by Grimme's formula. All the methods share these terms.", "rates": "Transition-state theory from the free reactants over each saddle, with Eckart's tunnelling. That is in series with their meeting, as hard spheres 5 Å across, and with the products' parting, by detailed balance with such a meeting (or for a single product, with its falling apart at kT/h). They're forward rates, in the limit of high pressure, with any complex in a steady state. An error of 10 kJ/mol changes one eightfold at 300 °C. The shared entropies' error can be tenfold too, and isn't in the spread."}, "known_errors": ["Against measurements on small molecules, ωB97M-V missed three of our five marks. Its reaction enthalpies are off by 7 kJ/mol on average (8%) in 27 cases with no transition metal, which passed, and by 20 (24%) in 14 with one, which missed. Its 16 rates of abstraction are off threefold on average, which passed. Its 12 other rates are off twentyfold, and their changes between like cases by 106%, which missed. The worst are its only two of transition metals: Ti(NMe2)4 with NH3 is ten million times too slow, for no known reason, and Fe(CO)4 with H2, which changes spin, 20,000 times too fast. Its 20 activation energies are off by 7 kJ/mol (42%), which missed. In that order CCSD(T), which lacks that Ti case, is off by 6%, 16%, elevenfold, eightfold and 21%. Four more cases have no calculated rate. Nearly all the rates are of silanes and germanes, and none is of Mo, W, Ru, Rh or Ir, nor of an exchange between centres, a silylation, an addition to an oxo or a transfer of O.", "In 47 random cases with a rate, most of them small, a separate search from other random starts gave one over ten times higher in 1 (2%), by 300,000 times, and over ten times lower in 2.", "DFT refines only the potential's lowest saddle for a stage, unless that fails. "], "molecules": {"Pt(CH2CHCH2)2": {"spin": "singlet", "reacting_bonds": ["Pt–C 2.11 Å, order 0.43; summed over that group's 3 donor atoms, 1.77"], "charges_e": ["Pt +0.27"], "dipole_D": 0.32, "symmetry_number": 2}, "Si2H6": {"spin": "singlet", "reacting_bonds": ["Si–Si 2.33 Å, order 0.95"], "charges_e": ["Si +0.20"], "dipole_D": 0.0, "symmetry_number": 6}, "Pt(CH2CHCH2)(SiH3)": {"spin": "singlet", "reacting_bonds": ["Pt–Si 2.33 Å, order 1.01"], "charges_e": ["Pt +0.17"], "dipole_D": 4.22, "symmetry_number": 1}, "SiH3CH2CHCH2": {"spin": "singlet", "reacting_bonds": ["Si–C 1.88 Å, order 1.03"], "charges_e": ["Si +0.31"], "dipole_D": 0.57, "symmetry_number": 1}}, "of_which_zero_point_kJ_mol": -2.1, "reaction_entropy_at_298_K_J_mol_K": 64.4, "paths": [{"whole_spin": "singlet", "tries": 208, "path": "The lowest found. A lower one may exist.", "stages": [{"saddle_between": "the reactants' complex and an intermediate that of the reacting bonds has only the old Pt–C and the new Pt–Si, by descents in DFT", "imaginary_mode_cm-1": "194i", "enthalpy_over_the_free_reactants_at_298_K_kJ_mol": {"ωB97M-V": 39.9, "PW6B95-D3(BJ)": 37.4, "PBE0-D3(BJ)": 34.4, "r²SCAN-D4": 35.7, "range": "5.5 kJ/mol, 15% of their mean size", "signs": "agree"}, "of_which_zero_point_kJ_mol": 7.1, "entropy_at_298_K_J_mol_K": -172.3, "parting": ["Pt–C 2.14 Å, order 0.45; summed over that group's 3 donor atoms, 1.78", "Si–Si 2.43 Å, order 0.83"], "forming": ["Pt–Si 2.69 Å, order 0.30", "Si–C 3.34 Å, order 0.00"], "other_bonds_between_the_two": ["Pt–Si 2.69 Å, order 0.30"], "charge_on_the_first_reactants_atoms_e": 0.25, "structure_Å": "Pt 0.00 0.00 0.00; C -0.60 1.88 -0.88; H -0.70 1.67 -1.95; H -0.07 2.81 -0.64; C -1.60 1.42 0.02; H -1.73 1.92 0.99; C -2.19 0.14 -0.17; H -2.38 -0.22 -1.18; H -2.81 -0.27 0.62; C 1.76 -0.54 -1.20; H 2.63 0.11 -1.19; H 1.33 -0.76 -2.19; C 1.57 -1.45 -0.13; H 2.26 -1.42 0.72; C 0.33 -2.14 0.00; H 0.16 -2.73 0.91; H -0.18 -2.50 -0.89; Si -0.07 -0.18 2.68; H -0.05 0.58 3.97; H 0.69 -1.44 2.94; H -1.51 -0.51 2.53; Si 1.44 1.47 1.73; H 2.52 1.45 0.71; H 2.22 1.46 3.01; H 0.75 2.79 1.68"}, {"saddle_between": "an intermediate that of the reacting bonds has only the old Pt–C and the new Pt–Si and the products' complex, by descents in DFT", "imaginary_mode_cm-1": "233i", "enthalpy_over_the_free_reactants_at_298_K_kJ_mol": {"ωB97M-V": 2.9, "PW6B95-D3(BJ)": 10.2, "PBE0-D3(BJ)": 5.4, "r²SCAN-D4": 5.4, "range": "7.3 kJ/mol, of values near zero", "signs": "agree"}, "of_which_zero_point_kJ_mol": 7.4, "entropy_at_298_K_J_mol_K": -162.7, "parting": ["Pt–C 2.20 Å, order 0.39; summed over that group's 3 donor atoms, 1.05", "Si–Si 3.30 Å, order 0.09"], "forming": ["Pt–Si 2.34 Å, order 0.87", "Si–C 2.18 Å, order 0.74"], "other_bonds_between_the_two": ["Pt–Si 2.46 Å, order 0.52", "C–Si 3.08 Å, order 0.15"], "charge_on_the_first_reactants_atoms_e": 0.25, "structure_Å": "Pt 0.00 0.00 0.00; C -1.64 1.44 1.04; H -1.37 2.50 0.93; H -2.35 1.28 1.86; C -2.04 0.80 -0.21; H -2.76 -0.02 -0.17; C -1.49 1.15 -1.44; H -1.02 2.13 -1.58; H -1.79 0.62 -2.34; C 1.65 -1.30 -0.14; H 2.58 -1.01 0.36; H 1.77 -1.64 -1.18; C 0.64 -1.94 0.68; H 0.79 -2.01 1.76; C -0.62 -2.21 0.12; H -1.43 -2.54 0.78; H -0.72 -2.46 -0.94; Si 1.47 1.75 -0.48; H 2.76 1.69 0.27; H 0.88 3.09 -0.17; H 1.84 1.80 -1.93; Si 0.01 0.82 2.32; H -0.02 2.17 2.95; H 1.44 0.42 2.50; H -0.75 -0.12 3.20"}], "lowest_complexes_found": [{"what": "the products' complex", "enthalpy_over_the_free_reactants_at_298_K_kJ_mol": {"ωB97M-V": -118.7, "PW6B95-D3(BJ)": -105.0, "PBE0-D3(BJ)": -111.7, "r²SCAN-D4": -107.5, "range": "13.7 kJ/mol, 12% of their mean size", "signs": "agree"}, "entropy_at_298_K_J_mol_K": -154.6, "parting": ["Pt–C 2.14 Å, order 0.57; summed over that group's 3 donor atoms, 1.17", "Si–Si 4.45 Å, order 0.00"], "forming": ["Pt–Si 2.35 Å, order 0.90", "Si–C 1.88 Å, order 1.04"], "other_bonds_between_the_two": ["C–Si 2.84 Å, order 0.15", "C–Si 3.07 Å, order 0.16"], "charge_on_the_first_reactants_atoms_e": 0.14}, {"what": "an intermediate that of the reacting bonds has only the old Pt–C and the new Pt–Si", "enthalpy_over_the_free_reactants_at_298_K_kJ_mol": {"ωB97M-V": -78.3, "PW6B95-D3(BJ)": -64.2, "PBE0-D3(BJ)": -72.5, "r²SCAN-D4": -75.5, "range": "14.1 kJ/mol, 19% of their mean size", "signs": "agree"}, "entropy_at_298_K_J_mol_K": -163.4, "parting": ["Pt–C 2.16 Å, order 0.68; summed over that group's 3 donor atoms, 1.48", "Si–Si 3.04 Å, order 0.19"], "forming": ["Pt–Si 2.34 Å, order 0.82", "Si–C 3.19 Å, order 0.11"], "other_bonds_between_the_two": ["Pt–Si 2.34 Å, order 0.82"], "charge_on_the_first_reactants_atoms_e": 0.27}]}], "rates": {"°C": [100, 200, 300, 400], "log10_rate_constant_cm3_per_molecule_and_s": {"ωB97M-V": [-21.0, -19.7, -18.8, -18.2], "PW6B95-D3(BJ)": [-20.7, -19.4, -18.6, -18.0], "PBE0-D3(BJ)": [-20.3, -19.1, -18.3, -17.7], "r²SCAN-D4": [-20.5, -19.2, -18.4, -17.8], "range": [0.7, 0.6, 0.5, 0.5]}, "ωB97M-V_log10_chance_per_collision": [-11.5, -10.2, -9.4, -8.8], "ωB97M-V_limited_at_300_°C_by": "a saddle", "ωB97M-V_tunnelling_factor_at_the_highest_saddle": [1.0, 1.0, 1.0, 1.0]}, "doubts": ["Some of these results are doubtful; see the notes after them."], "notes_on_the_results": {"doubts": ["At 100 °C and 1 bar a complex's free energy in ωB97M-V is 60 kJ/mol under both the free reactants' and the products'. So once collisions have cooled it the pair can be held there, and the products may come far more slowly than this rate, which counts only free reactants."]}, "run_times": ["search over shapes, conformers and spins, with the learned potential OrbMol-v2, 4 runs (8 to 17 atoms): 16 to 99 s each on 4 vCPUs (AMD EPYC, Intel Xeon).", "ωB97X-D3(BJ) relaxations and vibrations, and single points in four functionals, in PySCF, 2 runs (13 to 17 atoms): 593 to 759 s each on 8 vCPUs (AMD EPYC).", "ωB97X-D3(BJ) relaxations and vibrations, and single points in four functionals, in PySCF, 2 runs (8 to 12 atoms): 60 to 223 s each on 4 vCPUs (AMD EPYC, Intel Xeon).", "search for a reaction's path, with the learned potential OrbMol-v2, 2 runs (25 atoms): 1,247 to 2,039 s each on 16 vCPUs (AMD EPYC).", "ωB97X-D3(BJ) saddle search and vibrations, and single points in four functionals, in PySCF, 2 runs (25 atoms): 5,178 to 5,878 s each on 8 vCPUs (AMD EPYC).", "ωB97X-D3(BJ) relaxation of a complex, its vibrations, and single points in four functionals, in PySCF, 2 runs (25 atoms): 2,214 to 3,656 s each on 8 vCPUs (AMD EPYC, Intel Xeon).", "CCSD(T) in a triple-zeta basis, and MP2 in that and a quadruple-zeta one, in PySCF (17 atoms): 2,247 s on 32 vCPUs (Intel Xeon).", "CCSD(T) in a triple-zeta basis, and MP2 in that and a quadruple-zeta one, in PySCF (8 atoms): 59 s on 4 vCPUs (AMD EPYC).", "ωB97X-D3(BJ) relaxations and vibrations, and single points in four functionals, in PySCF (13 atoms): 372 s on 16 vCPUs (AMD EPYC).", "CCSD(T) in a triple-zeta basis, and MP2 in that and a quadruple-zeta one, in PySCF (13 atoms): 1,245 s on 16 vCPUs (AMD EPYC).", "CCSD(T) in a triple-zeta basis, and MP2 in that and a quadruple-zeta one, in PySCF (12 atoms): 267 s on 8 vCPUs (AMD EPYC)."]}